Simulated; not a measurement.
{"series": "The 180° wall on (010), with the tetragonal pattern kept and the polar layers in register, moving so that each oxygen stays within its own tetrahedron of cations, in HfO₂, on its own relaxed lattice, with a defect at (0, 0, 0) and (0.25, −0.25, 0.25) of the non-polar parent's cell, in a supercell of 216 sites", "what_changes": "the defect", "about": "These values are gathered from the members' own records, and the series may have further members that aren't given here. A pair of members is compared in the methods that have both. The methods disagree on it if two put it in opposite orders, each by more than any stated margin, and it's otherwise too close to tell if one is within that margin. Signs are counted likewise. A percentage is null where the mean size is within the margin. Agreement between methods doesn't show that they're right.", "quantities": [{"quantity": "the defect's binding energy to the wall, in eV", "methods_and_checks": ["Plane-wave PAW DFT at 0 K in the DFT code. The structures are r²SCAN+rVV10's, and the other methods are single points on those, scaled to their own lattices. No measured binding energy was found. In cells of 1.5 to 2.25 times the area, those of 54 cases in wurtzites changed on average by 7% of their mean size (one more took another form), three in PbTiO₃ by 27% and nine in HfO₂ by 23%."], "members": [{"member": "Al in place of Hf paired with a vacancy of O, with a charge of +1", "note": "Deep in B the defect shifted 1 of the rows beside it by over a third of a reversal. At 2 of its places the flat wall was no minimum, and all or part of it moved with no barrier.", "r²SCAN+rVV10": 0.4, "r²SCAN": 0.401, "PBEsol": 0.347, "HSE06": 0.399}, {"member": "Si in place of Hf paired with a vacancy of O, neutral", "note": "Deep in A the defect shifted 1 of the rows beside it by over a third of a reversal. Deep in B the defect shifted 1 of the rows beside it by over a third of a reversal. At 2 of its places the flat wall was no minimum, and all or part of it moved with no barrier.", "r²SCAN+rVV10": 0.868, "r²SCAN": 0.78, "PBEsol": 0.796, "HSE06": 0.76}, {"member": "Sr in place of Hf paired with a vacancy of O, neutral", "note": "Deep in A the defect shifted 1 of the rows beside it by over a third of a reversal. The defect's own distortion blurs where the wall lies, so the wall's places are only numbered, as the bands join them. A wall can slide as it relaxes, and several starts can end as one, so the numbered places needn't be those where it was put, nor evenly spaced. In 3 of the 6 relaxed structures, which are marked below, a host atom lies over 1 Å from its place in the clean cell, so the defect has changed its form there. Any value that rests on them includes that change, which in so narrow a cell can take in a whole layer of oxygen. Such a layer can be half reversed, so the wall's places are then only nominal, a lower form at one place may have been refused as another's, and one step's barrier isn't like for like with other defects'.", "r²SCAN+rVV10": 0.656, "r²SCAN": 0.627, "PBEsol": 0.568, "HSE06": 0.597}, {"member": "Ta in place of Hf paired with N in place of O, neutral", "r²SCAN+rVV10": 0.107, "r²SCAN": 0.102, "PBEsol": 0.101, "HSE06": 0.106}, {"member": "Y in place of Hf paired with a vacancy of O, with a charge of +1", "note": "At 2 of its places the flat wall was no minimum, and all or part of it moved with no barrier. At its lowest place the wall is partway through a step. Holding it there costs more for a larger area, so the binding depends on the defects' spacing.", "r²SCAN+rVV10": 0.5, "r²SCAN": 0.43, "PBEsol": 0.441, "HSE06": 0.441}], "agreement": {"margin": 0.02, "all methods": {"on_each_member's_sign": {"agree": 5, "disagree": 0}, "on_each_pair's_order": {"agree": 10, "disagree": 0}}, "r²SCAN against r²SCAN+rVV10": {"on_each_member's_sign": {"agree": 5, "disagree": 0}, "on_each_pair's_order": {"agree": 10, "disagree": 0}, "mean_difference": -0.0382, "mean_absolute_difference_as_percent_of_the_mean_size": 7.6, "mean_absolute_difference_in_changes_between_members_as_percent_of_their_mean_size": 13.7}, "PBEsol against r²SCAN+rVV10": {"on_each_member's_sign": {"agree": 5, "disagree": 0}, "on_each_pair's_order": {"agree": 10, "disagree": 0}, "mean_difference": -0.0556, "mean_absolute_difference_as_percent_of_the_mean_size": 11.0, "mean_absolute_difference_in_changes_between_members_as_percent_of_their_mean_size": 10.3}, "HSE06 against r²SCAN+rVV10": {"on_each_member's_sign": {"agree": 5, "disagree": 0}, "on_each_pair's_order": {"agree": 10, "disagree": 0}, "mean_difference": -0.0456, "mean_absolute_difference_as_percent_of_the_mean_size": 9.0, "mean_absolute_difference_in_changes_between_members_as_percent_of_their_mean_size": 15.3}}}, {"quantity": "the highest climb to pass the defect, in the harder direction, less the clean wall's barrier, in eV"}, {"quantity": "the barrier of the step through the defect, as the mean of its two directions, less the clean wall's, in eV"}]}